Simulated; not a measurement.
{"series": "Adsorption of compounds of Al on hydroxylated wurtzite ZnO(10-10), with 3.0 terminal OH, 3.0 bridging OH and 3.0 H₂O per nm², beyond DFT", "what_changes": "the ligands", "about": "These values are gathered from the members' own records, and the series may have further members that aren't given here. A pair of members is compared in the methods that have both. The methods disagree on it if two put it in opposite orders, each by more than any stated margin, and it's otherwise too close to tell if one is within that margin. Signs are counted likewise. A percentage is null where the mean size is within the margin. Agreement between methods doesn't show that they're right.", "quantities": [{"quantity": "adsorption energy, in eV", "methods_and_checks": ["Plane-wave PAW DFT, with one adsorbate in a periodic slab's cell. A learned potential proposed the poses, r²SCAN+rVV10 relaxed the best, and the other functionals took its lowest structure, which they relaxed again on metals and left as it was elsewhere, so another form may be lower in them. Each value is for the lowest structure found in which the adsorbate stays whole, counted from the clean slab and the free adsorbate, and is negative for binding. A member that reacted in every start, or in effect in its lowest structure, is missing. Reactions weren't searched for and no barrier was calculated, so a member with no remark on a lower product may be only metastable too. Members can also differ in their cell, as each one's coverage shows, and unlike surfaces in their slab's thickness and in how fully they're ended. The methods beyond DFT are single points on r²SCAN+rVV10's structures. The RPA takes the whole slab and PBEsol's orbitals, and rSE adds renormalised single excitations. A CCSD(T)-corrected value is RPA+rSE's on the slab, or failing that r²SCAN+rVV10's, plus CCSD(T)'s difference from it on a capped cluster."], "members": [{"member": "AlCl3", "note": "0.7 per nm²; Al bonded to the surface's O at 1.84 Å, hydrogen-bonded, with 1 O–H bond of the slab opened; counted from the monomer, though its vapour can be largely dimers; in r²SCAN+rVV10 its class is unchecked against measurements; in RPA+rSE its class is unchecked against measurements", "RPA+rSE": -2.53, "RPA": -2.25, "r²SCAN+rVV10": -2.71, "rev-vdW-DF2": -2.23, "RPBE-D3": -2.13, "HSE06-D3": -2.74, "ωB97M-V": -2.72}, {"member": "AlMe2Cl", "note": "0.7 per nm²; Al bonded to the surface's O at 1.82 Å, hydrogen-bonded, with 1 O–H bond of the slab opened; counted from the monomer, though its vapour can be largely dimers; in r²SCAN+rVV10 its class is unchecked against measurements; in RPA+rSE its class is unchecked against measurements", "RPA+rSE": -1.92, "RPA": -1.75, "r²SCAN+rVV10": -2.08, "rev-vdW-DF2": -1.76, "RPBE-D3": -1.78, "HSE06-D3": -2.08, "ωB97M-V": -2.05}, {"member": "AlMe3", "note": "0.7 per nm²; Al bonded to the surface's O at 1.87 Å, with 1 O–H bond of the slab opened; counted from the monomer, though its vapour can be largely dimers; in r²SCAN+rVV10 its class is unchecked against measurements; in RPA+rSE its class is unchecked against measurements", "RPA+rSE": -1.5, "RPA": -1.3, "r²SCAN+rVV10": -1.63, "rev-vdW-DF2": -1.35, "RPBE-D3": -1.47, "HSE06-D3": -1.62, "ωB97M-V": -1.59}], "agreement": {"margin": 0.05, "all methods": {"on_each_member's_sign": {"agree": 3, "disagree": 0}, "on_each_pair's_order": {"agree": 3, "disagree": 0}}, "RPA against RPA+rSE": {"on_each_member's_sign": {"agree": 3, "disagree": 0}, "on_each_pair's_order": {"agree": 3, "disagree": 0}, "mean_difference": 0.217, "mean_absolute_difference_as_percent_of_the_mean_size": 10.9, "mean_absolute_difference_in_changes_between_members_as_percent_of_their_mean_size": 10.7}, "r²SCAN+rVV10 against RPA+rSE": {"on_each_member's_sign": {"agree": 3, "disagree": 0}, "on_each_pair's_order": {"agree": 3, "disagree": 0}, "mean_difference": -0.157, "mean_absolute_difference_as_percent_of_the_mean_size": 7.9, "mean_absolute_difference_in_changes_between_members_as_percent_of_their_mean_size": 4.9}, "rev-vdW-DF2 against RPA+rSE": {"on_each_member's_sign": {"agree": 3, "disagree": 0}, "on_each_pair's_order": {"agree": 3, "disagree": 0}, "mean_difference": 0.203, "mean_absolute_difference_as_percent_of_the_mean_size": 10.3, "mean_absolute_difference_in_changes_between_members_as_percent_of_their_mean_size": 14.6}, "RPBE-D3 against RPA+rSE": {"on_each_member's_sign": {"agree": 3, "disagree": 0}, "on_each_pair's_order": {"agree": 3, "disagree": 0}, "mean_difference": 0.19, "mean_absolute_difference_as_percent_of_the_mean_size": 9.6, "mean_absolute_difference_in_changes_between_members_as_percent_of_their_mean_size": 35.9}, "HSE06-D3 against RPA+rSE": {"on_each_member's_sign": {"agree": 3, "disagree": 0}, "on_each_pair's_order": {"agree": 3, "disagree": 0}, "mean_difference": -0.163, "mean_absolute_difference_as_percent_of_the_mean_size": 8.2, "mean_absolute_difference_in_changes_between_members_as_percent_of_their_mean_size": 8.7}, "ωB97M-V against RPA+rSE": {"on_each_member's_sign": {"agree": 3, "disagree": 0}, "on_each_pair's_order": {"agree": 3, "disagree": 0}, "mean_difference": -0.137, "mean_absolute_difference_as_percent_of_the_mean_size": 6.9, "mean_absolute_difference_in_changes_between_members_as_percent_of_their_mean_size": 9.7}}}]}